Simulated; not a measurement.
{"material": "P2₁/c NdCuS₂(110) on R-3m SrCN₂(01-12)", "family": "junctions of semiconductors and insulators", "design": {"substrate": "SrCN2", "film": "NdCuS2", "fit": 1}, "method": "One abrupt interface between two stoichiometric slabs in vacuum, at 0 K, with the film strained to the substrate. Indices are on the axes of each space group's standard setting. Each crystal was relaxed beforehand in r²SCAN+rVV10 in VASP. The learned potential PET-MAD ranked its faces and endings, and with D3 chose the arrangement, and but for magnetic metals and some other magnets set the film's thinning and inner displacements and each slab's far face, which DFT holds as they are. r²SCAN+rVV10 in our DFT code (PAW, 480 eV, dipole correction) relaxed up to 6 Å on each side of the interface, and the same atoms of each slab alone, for up to three pairs of endings. The values are those of the pair with the highest work of separation less the cost of its two cuts, which is the potential's less what the bare slabs gain in DFT. Band edges are those of the unstrained bulk crystals in HSE06, plus any spin–orbit shift from r²SCAN in VASP, lined up by the atoms' potentials in each slab's middle, and followed to the interface along any field there.", "check_against_measurements": {"summary": "The valence offsets were compared with published measurements on 103 pairs, whatever face was measured, and the conduction offsets on 40, many of them derived from measured gaps. They were 0.91 and 0.93 eV off (root mean square). Half of the valence offsets were within 0.38 eV, but 19 missed by over 1 eV, and the worst by 3.9 eV. Sorted afterwards, those with a face that is said to be made neutral by a partly filled plane, or with a warning of a field, did no better than predicting no change, and those with a gap of over 6 eV were about 1.2 eV off. The work and the dipole are unchecked. About a fifth of the library was added after this comparison: most of its magnets, ordered alloys and semimetals, every crystal of over 24 atoms, and those with Pr, Nd or a noble gas.", "properties": {"valence offset": {"bar": "missed, with a mean error in a change of 0.92 eV, against a bar of 0.35 and 1.76 for predicting no change", "least_change_taken_as_resolved": "0.95 eV"}, "conduction offset": {"bar": "missed, with a mean error in a change of 0.70 eV, against a bar of 0.35 and 1.42 for predicting no change", "least_change_taken_as_resolved": "0.95 eV"}}}, "known_limit": "Our DFT code often warns that a k-mesh, which is shifted off Γ, lacks the crystal's symmetry. For 107 bulk crystals with that warning, the HSE06 gaps were within 0.1 eV of VASP's. Its effect on the slabs is untested.", "warnings": ["The 4f electrons of Nd are held in the core, as for a trivalent atom, by pslibrary's PAW files with an added f projector that was set by agreement with VASP.", "In real NdCuS₂, 4f levels can lie inside this gap, which may then be narrower, and neither code has them.", "Nothing tests how far the two crystals would react in time, or whether this interface could be grown. Other faces, endings or oxygen contents can give very different values."], "caution": "Some of these results are doubtful; see the notes after them.", "substrate": {"formula": "SrCN2", "space_group": "R-3m", "lattice_lengths_A": [3.952, 3.952, 15.122], "face": "(01-12)", "cells_in_the_ending": 1, "outer_planes_before_relaxing": "N, SrC at 0.5 Å, N at 1.0 Å", "on_the_relaxed_bare_face": "each element's outermost atom lies at a depth of 0.0 Å for N, 0.4 Å for C and 0.4 Å for Sr", "hse06_gap_eV": 4.41, "r2scan_rvv10_gap_without_spin_orbit_coupling_eV": 3.46, "spin_orbit_coupling_included": true, "bare_ionisation_energy_eV": 5.08, "bare_electron_affinity_eV": 0.68}, "film": {"formula": "NdCuS2", "space_group": "P2_1/c", "lattice_lengths_A": [6.496, 7.172, 6.826], "face": "(110)", "cells_in_the_ending": 1, "outer_planes_before_relaxing": "S, Nd at 0.5 Å, NdCuS at 1.1 Å, S₂ at 1.5 Å (the cut goes through a plane of S₂, and leaves it partly filled, with S)", "on_the_relaxed_bare_face": "each element's outermost atom lies at a depth of 0.0 Å for S, 0.8 Å for Nd and 1.4 Å for Cu", "note": "The lattice lengths are the unstrained crystal's, and the bare levels the strained film's.", "hse06_gap_eV": 2.07, "r2scan_rvv10_gap_without_spin_orbit_coupling_eV": 1.39, "spin_orbit_coupling_included": true, "bare_ionisation_energy_eV": 5.01, "bare_electron_affinity_eV": 2.94}, "fit": "1 cell of NdCuS₂(110) on 3 of SrCN₂(01-12), with [001] along [20-2-1], in 65.6 Å² and 152 atoms; the film is strained by +4.1% and −4.2% in the plane and +0.3% along its normal", "values": {"valence_offset_eV": 1.05, "conduction_offset_eV": -1.28, "work_of_separation_J_per_m2": 0.75, "shortest_distance_across_A": 2.59, "interface_dipole_eV": 0.98, "alignment": "straddling (type I), with the lower conduction edge in NdCuS₂ and the higher valence edge in NdCuS₂"}, "standard_errors": {}, "definitions": {"valence_offset_eV": "The film's valence edge less the substrate's.", "conduction_offset_eV": "The film's conduction edge less the substrate's.", "work_of_separation_J_per_m2": "The energy to part the interface into two relaxed slabs, with the film still strained.", "shortest_distance_across_A": "The shortest distance between an atom of the substrate and one of the film.", "interface_dipole_eV": "How far joining raises the film's levels against the substrate's, from where a common vacuum level puts them."}, "search": ["the learned potential PET-MAD, with D3's dispersion, relaxed 32 placings, and has a work of separation of 0.78 J/m² for this one", "SrCN₂ ends, before relaxing and in one cell of its face, in N, SrC at 0.5 Å, N at 1.0 Å", "NdCuS₂ ends, before relaxing and in one cell of its face, in S, Nd at 0.5 Å, NdCuS at 1.1 Å, S₂ at 1.5 Å (the cut goes through a plane of S₂, and leaves it partly filled, with S)", "the potential has no spin, and was given La in place of Nd"], "other_endings": [], "bonding": "shortest distance across 2.59 Å (Nd–N, the film's atom first); contacts within 1.17 times their covalent radii and 0.7 Å of both atoms' shortest: Nd–N 3.0 per nm² at 2.59–2.64 Å, S–Sr 4.6 per nm² at 2.83–3.17 Å, Nd–C 1.5 per nm² at 2.91 Å", "structure": {"cell_A": [[3.952, 5.533, 0.0], [-7.904, 5.533, 0.0], [0.0, 0.0, 56.0]], "symbols": "N Sr C N N Sr C N N Sr C N N Sr C N N Sr C N N Sr C N N Sr C N N Sr C N N Sr C N N Sr C N N Sr C N N Sr C N N Sr C N N Sr C N N Sr C N N Sr C N N Sr C N N Sr C N S Nd Cu Nd S S S Cu Cu S S S Nd Cu Nd S S Nd Cu Nd S S S Cu Cu S S S Nd Cu Nd S S Nd Cu Nd S S S Cu Cu S S S Nd Cu Nd S S Nd Cu Nd S S S Cu Cu S S S Nd Cu Nd S S Nd Cu Nd S S S Cu Cu S S S Nd Cu Nd S", "substrate_atoms": 72, "positions_from_the_learned_potential_A": [[0.0, 7.83, 6.98], [-1.97, 9.38, 7.38], [-3.95, 6.67, 7.33], [-3.95, 5.49, 7.72], [-1.98, 9.29, 9.94], [-3.95, 10.93, 10.38], [-1.98, 8.16, 10.42], [-1.98, 7.03, 10.9], [-3.95, 5.19, 13.01], [-1.98, 6.83, 13.52], [-3.95, 9.6, 13.52], [-3.95, 8.48, 14.03], [-1.98, 6.6, 16.13], [-3.95, 8.24, 16.64], [-5.93, 5.48, 16.64], [-5.93, 4.35, 17.15], [0.02, 8.08, 19.31], [-5.94, 4.19, 19.73], [-3.95, 6.95, 19.67], [-3.95, 5.8, 20.09], [-5.95, 4.16, 22.34], [-3.93, 5.77, 22.63], [-1.97, 8.51, 22.66], [-1.97, 7.32, 22.95], [-3.95, 7.83, 6.98], [1.98, 3.84, 7.38], [0.0, 1.14, 7.33], [-3.95, 11.02, 7.72], [1.98, 3.76, 9.94], [0.0, 5.4, 10.38], [-5.93, 8.16, 10.42], [-5.93, 7.03, 10.9], [-3.95, 10.72, 13.01], [-5.93, 6.83, 13.52], [-0.0, 4.07, 13.52], [0.0, 2.94, 14.03], [-5.93, 6.6, 16.13], [-0.0, 2.71, 16.64], [1.98, 5.48, 16.64], [1.98, 4.35, 17.15], [-3.97, 8.11, 19.26], [1.94, 4.12, 19.81], [-0.06, 1.38, 19.83], [-0.09, 0.27, 20.37], [1.86, 3.77, 22.67], [3.85, 5.49, 22.92], [1.88, 2.68, 23.22], [-6.0, 7.08, 23.73], [0.0, 2.3, 6.98], [-1.97, 3.84, 7.38], [0.0, 6.67, 7.33], [0.0, 5.49, 7.72], [-1.98, 3.76, 9.94], [-3.95, 5.4, 10.38], [-1.98, 2.62, 10.42], [-1.98, 1.5, 10.9], [-0.0, 5.19, 13.01], [1.98, 6.83, 13.52], [-3.95, 4.07, 13.52], [-3.95, 2.94, 14.03], [1.98, 6.6, 16.13], [-0.0, 8.24, 16.64], [-1.98, 5.48, 16.64], [-1.98, 4.35, 17.15], [-0.01, 2.48, 19.29], [-1.92, 4.23, 19.7], [0.07, 6.97, 19.82], [0.1, 5.85, 20.35], [-1.81, 4.12, 22.3], [0.05, 5.87, 22.95], [-1.81, 2.99, 22.76], [-1.78, 1.89, 23.32], [-5.85, 7.91, 49.02], [-0.48, 3.62, 48.16], [-6.86, 6.51, 47.61], [-3.72, 6.48, 47.68], [2.77, 6.19, 47.67], [-0.9, 6.43, 47.78], [-3.12, 3.77, 47.37], [2.79, 3.95, 47.6], [0.79, 5.82, 46.3], [-5.66, 5.65, 45.91], [-3.9, 8.62, 45.87], [0.35, 3.59, 45.59], [-1.1, 8.37, 45.51], [-1.95, 3.65, 45.37], [-0.37, 0.29, 44.89], [1.16, 7.2, 44.33], [-2.32, 5.79, 44.09], [-4.79, 7.11, 43.54], [-3.17, 3.81, 43.02], [-0.03, 4.53, 42.93], [-5.43, 3.94, 42.76], [2.77, 4.31, 42.66], [0.53, 1.74, 42.46], [-1.96, 7.19, 42.22], [-3.4, 9.19, 41.32], [-1.94, 3.57, 41.07], [-0.23, 6.54, 40.88], [-3.88, 6.92, 40.78], [2.57, 6.32, 40.61], [-6.15, 7.03, 40.52], [-4.49, 3.82, 40.04], [-6.99, 5.08, 39.47], [1.49, 3.7, 39.26], [-1.01, 4.96, 38.69], [0.65, 1.74, 38.22], [-4.12, 8.0, 38.12], [-1.62, 1.87, 37.95], [-1.32, 7.78, 37.85], [-3.56, 5.21, 37.66], [1.85, 5.13, 37.41], [0.41, 7.13, 36.52], [-6.03, 7.04, 36.27], [-4.32, 10.0, 36.07], [-0.07, 4.85, 35.97], [-5.47, 4.25, 35.81], [-2.33, 4.97, 35.71], [-0.68, 1.75, 35.24], [-3.18, 3.01, 34.67], [-2.6, 7.17, 34.46], [-5.1, 8.43, 33.89], [-3.45, 5.21, 33.41], [-0.31, 5.94, 33.32], [-5.71, 5.34, 33.15], [2.49, 5.72, 33.05], [0.25, 3.14, 32.86], [-2.24, 8.59, 32.61], [-3.68, 10.6, 31.72], [-2.22, 4.98, 31.47], [-0.51, 7.94, 31.27], [-4.16, 8.32, 31.17], [-1.66, 2.18, 31.0], [1.48, 2.9, 30.91], [-4.79, 5.14, 30.36], [0.63, 0.91, 29.85], [1.09, 5.03, 29.63], [-1.28, 6.47, 29.02], [0.17, 3.08, 28.62], [-4.52, 9.38, 28.44], [-2.1, 3.02, 28.3], [-1.74, 9.18, 28.04], [-3.89, 6.58, 28.01], [1.49, 6.32, 27.61], [-0.66, 8.2, 26.34], [1.34, 2.99, 26.69], [3.22, 5.66, 26.11], [-0.45, 5.99, 26.19], [-5.84, 5.93, 26.12], [-2.66, 5.66, 26.36], [-1.22, 2.9, 25.64], [-3.75, 4.24, 25.06]], "relaxed_positions_A": [[0.0, 7.83, 6.98], [-1.97, 9.38, 7.38], [-3.95, 6.67, 7.33], [-3.95, 5.49, 7.72], [-1.98, 9.29, 9.94], [-3.95, 10.93, 10.38], [-1.98, 8.16, 10.42], [-1.98, 7.03, 10.9], [-3.95, 5.19, 13.01], [-1.98, 6.83, 13.52], [-3.95, 9.6, 13.52], [-3.95, 8.48, 14.03], [-1.98, 6.6, 16.13], [-3.95, 8.24, 16.64], [-5.93, 5.48, 16.64], [-5.93, 4.35, 17.15], [0.03, 8.06, 19.28], [-5.94, 4.17, 19.73], [-3.95, 6.92, 19.64], [-3.94, 5.76, 20.05], [-5.94, 4.17, 22.28], [-3.91, 5.76, 22.63], [-1.95, 8.49, 22.55], [-1.94, 7.3, 22.78], [-3.95, 7.83, 6.98], [1.98, 3.84, 7.38], [0.0, 1.14, 7.33], [-3.95, 11.02, 7.72], [1.98, 3.76, 9.94], [0.0, 5.4, 10.38], [-5.93, 8.16, 10.42], [-5.93, 7.03, 10.9], [-3.95, 10.72, 13.01], [-5.93, 6.83, 13.52], [0.0, 4.07, 13.52], [0.0, 2.94, 14.03], [-5.93, 6.6, 16.13], [0.0, 2.71, 16.64], [1.98, 5.48, 16.64], [1.98, 4.35, 17.15], [-3.95, 8.08, 19.23], [1.95, 4.07, 19.85], [-0.06, 1.35, 19.81], [-0.09, 0.25, 20.35], [1.89, 3.71, 22.61], [3.87, 5.47, 22.95], [1.92, 2.62, 23.19], [-5.96, 7.04, 23.73], [0.0, 2.3, 6.98], [-1.97, 3.84, 7.38], [0.0, 6.67, 7.33], [0.0, 5.49, 7.72], [-1.98, 3.76, 9.94], [-3.95, 5.4, 10.38], [-1.98, 2.62, 10.42], [-1.98, 1.5, 10.9], [0.0, 5.19, 13.01], [1.98, 6.83, 13.52], [-3.95, 4.07, 13.52], [-3.95, 2.94, 14.03], [1.98, 6.6, 16.13], [0.0, 8.24, 16.64], [-1.98, 5.48, 16.64], [-1.98, 4.35, 17.15], [-0.01, 2.45, 19.26], [-1.91, 4.2, 19.72], [0.09, 6.94, 19.78], [0.13, 5.82, 20.3], [-1.78, 4.11, 22.28], [0.08, 5.86, 22.96], [-1.77, 2.98, 22.75], [-1.75, 1.87, 23.3], [-5.92, 7.9, 48.84], [-0.55, 3.61, 47.98], [-6.93, 6.49, 47.42], [-3.79, 6.46, 47.49], [2.7, 6.18, 47.49], [-0.97, 6.41, 47.6], [-3.19, 3.75, 47.19], [2.72, 3.93, 47.42], [0.72, 5.81, 46.11], [-5.73, 5.64, 45.73], [-3.97, 8.61, 45.69], [0.28, 3.57, 45.41], [-1.16, 8.35, 45.32], [-2.02, 3.63, 45.19], [-0.44, 0.28, 44.71], [1.09, 7.18, 44.14], [-2.39, 5.77, 43.91], [-4.86, 7.09, 43.35], [-3.24, 3.79, 42.84], [-0.1, 4.52, 42.74], [-5.5, 3.92, 42.57], [2.7, 4.3, 42.47], [0.46, 1.72, 42.28], [-2.03, 7.17, 42.03], [-3.47, 9.18, 41.14], [-2.01, 3.56, 40.89], [-0.3, 6.52, 40.69], [-3.95, 6.9, 40.59], [2.5, 6.3, 40.43], [-6.22, 7.02, 40.33], [-4.56, 3.8, 39.86], [-7.06, 5.06, 39.29], [1.42, 3.69, 39.08], [-1.08, 4.94, 38.51], [0.58, 1.72, 38.03], [-4.19, 7.98, 37.94], [-1.69, 1.85, 37.77], [-1.39, 7.76, 37.67], [-3.63, 5.19, 37.48], [1.78, 5.11, 37.23], [0.34, 7.11, 36.33], [-6.1, 7.02, 36.09], [-4.39, 9.99, 35.89], [-0.14, 4.84, 35.79], [-5.54, 4.23, 35.62], [-2.4, 4.95, 35.53], [-0.75, 1.74, 35.05], [-3.25, 3.0, 34.48], [-2.67, 7.15, 34.27], [-5.17, 8.41, 33.7], [-3.52, 5.19, 33.23], [-0.38, 5.92, 33.13], [-5.78, 5.32, 32.96], [2.42, 5.7, 32.87], [0.18, 3.13, 32.67], [-2.31, 8.58, 32.42], [-3.75, 10.58, 31.53], [-2.29, 4.96, 31.28], [-0.58, 7.92, 31.09], [-4.23, 8.3, 30.99], [-1.73, 2.17, 30.82], [1.41, 2.89, 30.73], [-4.86, 5.13, 30.23], [0.57, 0.89, 29.67], [1.08, 5.08, 29.48], [-1.33, 6.39, 28.92], [0.15, 3.09, 28.51], [-4.55, 9.4, 28.32], [-2.12, 3.04, 28.19], [-1.79, 9.16, 27.96], [-3.93, 6.59, 27.96], [1.43, 6.34, 27.46], [-0.67, 8.14, 26.28], [1.35, 3.0, 26.57], [3.22, 5.68, 26.03], [-0.5, 5.92, 26.07], [-5.87, 5.93, 26.13], [-2.7, 5.7, 26.3], [-1.23, 2.93, 25.61], [-3.79, 4.24, 25.02]], "largest_force_eV_per_A": 0.07}, "notes_on_the_results": {"warnings": ["NdCuS₂'s bare levels, and so the dipole, are those of its partly filled plane, and may be far from a real surface's. So may the line-up, where the crystals hardly bond."]}, "run_times": ["structure search with the learned potential PET-MAD and D3 (152 atoms): 516 s on 16 vCPUs (AMD EPYC).", "r²SCAN+rVV10 potentials and edges of a bulk crystal in our DFT code, 2 runs (4 to 16 atoms): 8 to 11 s each on 16 vCPUs (AMD EPYC, Intel Xeon).", "HSE06 band edges of a bulk crystal in our DFT code (4 atoms): 6 s on 16 vCPUs (AMD EPYC).", "HSE06 band edges of a bulk crystal in our DFT code (16 atoms): 49 s on 16 vCPUs (Intel Xeon).", "r²SCAN+rVV10 relaxation of a slab in our DFT code, 3 runs (72 to 152 atoms): 53 to 1,252 s each on 16 vCPUs (AMD EPYC, Intel Xeon).", "r²SCAN+rVV10 single point of a slab in our DFT code, 3 runs (72 to 152 atoms): 28 to 183 s each on 16 vCPUs (AMD EPYC, Intel Xeon)."]}